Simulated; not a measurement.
{"series": "Guests on sites of Ga at the inversion domain boundary of the type IDB* on (1 0 -1 0) in wurtzite GaN", "what_changes": "the guest", "about": "These values are gathered from the members' own records, and the series may have further members that aren't given here. A pair of members is compared in the methods that have both. The methods disagree on it if two put it in opposite orders, each by more than any stated margin, and it's otherwise too close to tell if one is within that margin. Signs are counted likewise. A percentage is null where the mean size is within the margin. Agreement between methods doesn't show that they're right.", "quantities": [{"quantity": "the segregation energy on the site nearest the fault's middle, in eV", "methods_and_checks": ["Each energy is against a site far from the fault, and is negative where the fault binds the guest. r²SCAN relaxed a member in our DFT code, with plane waves and PAW, and any other functional is a single point on that structure, scaled to its own volume but for HSE06 and TASK. No segregation energy has been checked against a measurement."], "members": [{"member": "Be on a site of Ga, at a charge of −1", "r2SCAN": -0.148, "HSE06": -0.153, "PBEsol": -0.131}, {"member": "B on a site of Ga, neutral", "r2SCAN": -0.182, "HSE06": -0.196, "PBEsol": -0.162}, {"member": "Mg on a site of Ga, at a charge of −1", "r2SCAN": -0.095, "HSE06": -0.092, "PBEsol": -0.092}, {"member": "Al on a site of Ga, neutral", "r2SCAN": -0.037, "HSE06": -0.038, "PBEsol": -0.032}, {"member": "Si on a site of Ga, at a charge of +1", "r2SCAN": -0.022, "HSE06": -0.026, "PBEsol": -0.016}, {"member": "Ca on a site of Ga, at a charge of −1", "r2SCAN": -0.197, "HSE06": -0.183, "PBEsol": -0.198, "r2SCAN in VASP": -0.209}, {"member": "Sc on a site of Ga, neutral", "r2SCAN": -0.116, "HSE06": -0.108, "PBEsol": -0.123}, {"member": "Ti on a site of Ga, at a charge of +1", "r2SCAN": -0.091, "HSE06": -0.088, "PBEsol": -0.101}, {"member": "Mn on a site of Ga, at a charge of −1", "r2SCAN": -0.081, "HSE06": -0.077, "PBEsol": -0.079}, {"member": "Fe on a site of Ga, neutral", "r2SCAN": -0.072, "HSE06": -0.065, "PBEsol": -0.077}, {"member": "Zn on a site of Ga, at a charge of −1", "r2SCAN": -0.061, "HSE06": -0.061, "PBEsol": -0.055}, {"member": "Ge on a site of Ga, at a charge of +1", "r2SCAN": 0.035, "HSE06": 0.034, "PBEsol": 0.031}, {"member": "As on a site of Ga, neutral", "note": "HSE06 gave no result, as its run crashed, or ran out of time or memory. The guest or a neighbour lies off its site at the reference, and that form feels its images.", "r2SCAN": -0.365, "PBEsol": -0.376}, {"member": "Y on a site of Ga, neutral", "r2SCAN": -0.142, "HSE06": -0.134, "PBEsol": -0.149}, {"member": "Zr on a site of Ga, at a charge of +1", "r2SCAN": -0.068, "HSE06": -0.065, "PBEsol": -0.08}, {"member": "Cd on a site of Ga, at a charge of −1", "r2SCAN": -0.061, "HSE06": -0.051, "PBEsol": -0.059}, {"member": "In on a site of Ga, neutral", "r2SCAN": 0.022, "HSE06": 0.032, "PBEsol": 0.017}, {"member": "Sn on a site of Ga, at a charge of +1", "r2SCAN": 0.075, "HSE06": 0.085, "PBEsol": 0.063}, {"member": "Sb on a site of Ga, neutral", "note": "The guest or a neighbour lies off its site at the reference, and that form feels its images.", "r2SCAN": -0.521, "HSE06": -0.501, "PBEsol": -0.539}], "agreement": {"margin": 0.01, "all methods": {"on_each_member's_sign": {"agree": 19, "disagree": 0}, "on_each_pair's_order": {"agree": 158, "disagree": 2, "too_close_to_tell": 11}}, "PBEsol against r2SCAN": {"on_each_member's_sign": {"agree": 19, "disagree": 0}, "on_each_pair's_order": {"agree": 161, "disagree": 0, "too_close_to_tell": 10}, "mean_difference": -0.00163, "mean_absolute_difference_as_percent_of_the_mean_size": 6.4, "mean_absolute_difference_in_changes_between_members_as_percent_of_their_mean_size": 7.9}, "HSE06 against r2SCAN": {"on_each_member's_sign": {"agree": 18, "disagree": 0}, "on_each_pair's_order": {"agree": 142, "disagree": 1, "too_close_to_tell": 10}, "mean_difference": 0.00417, "mean_absolute_difference_as_percent_of_the_mean_size": 6.2, "mean_absolute_difference_in_changes_between_members_as_percent_of_their_mean_size": 7.1}}}, {"quantity": "the segregation energy on the next site, 1.9 Å from the fault's middle, in eV", "methods_and_checks": ["Each energy is against a site far from the fault, and is negative where the fault binds the guest. r²SCAN relaxed a member in our DFT code, with plane waves and PAW, and any other functional is a single point on that structure, scaled to its own volume but for HSE06 and TASK. No segregation energy has been checked against a measurement."], "members": [{"member": "Be on a site of Ga, at a charge of −1", "r2SCAN": -0.011, "HSE06": -0.01, "PBEsol": -0.015}, {"member": "B on a site of Ga, neutral", "r2SCAN": -0.17, "HSE06": -0.172, "PBEsol": -0.173}, {"member": "Mg on a site of Ga, at a charge of −1", "r2SCAN": 0.094, "HSE06": 0.098, "PBEsol": 0.093}, {"member": "Al on a site of Ga, neutral", "r2SCAN": -0.058, "HSE06": -0.054, "PBEsol": -0.052}, {"member": "Si on a site of Ga, at a charge of +1", "r2SCAN": -0.183, "HSE06": -0.18, "PBEsol": -0.174}, {"member": "Ca on a site of Ga, at a charge of −1", "r2SCAN": 0.184, "HSE06": 0.186, "PBEsol": 0.169, "r2SCAN in VASP": 0.213}, {"member": "Sc on a site of Ga, neutral", "r2SCAN": 0.01, "HSE06": 0.009, "PBEsol": 0.003}, {"member": "Ti on a site of Ga, at a charge of +1", "r2SCAN": -0.136, "HSE06": -0.139, "PBEsol": -0.138}, {"member": "Mn on a site of Ga, at a charge of −1", "r2SCAN": 0.139, "HSE06": 0.142, "PBEsol": 0.126}, {"member": "Fe on a site of Ga, neutral", "r2SCAN": -0.007, "HSE06": -0.009, "PBEsol": -0.013}, {"member": "Zn on a site of Ga, at a charge of −1", "r2SCAN": 0.124, "HSE06": 0.125, "PBEsol": 0.116}, {"member": "Ge on a site of Ga, at a charge of +1", "r2SCAN": -0.104, "HSE06": -0.105, "PBEsol": -0.1}, {"member": "As on a site of Ga, neutral", "note": "HSE06 gave no result, as its run crashed, or ran out of time or memory. The guest or a neighbour lies off its site at the reference, and that form feels its images.", "r2SCAN": 0.069, "PBEsol": 0.066}, {"member": "Y on a site of Ga, neutral", "r2SCAN": 0.076, "HSE06": 0.076, "PBEsol": 0.067}, {"member": "Zr on a site of Ga, at a charge of +1", "r2SCAN": -0.072, "HSE06": -0.074, "PBEsol": -0.076}, {"member": "Cd on a site of Ga, at a charge of −1", "r2SCAN": 0.224, "HSE06": 0.222, "PBEsol": 0.211}, {"member": "In on a site of Ga, neutral", "r2SCAN": 0.098, "HSE06": 0.096, "PBEsol": 0.094}, {"member": "Sn on a site of Ga, at a charge of +1", "r2SCAN": -0.006, "HSE06": -0.007, "PBEsol": -0.004}, {"member": "Sb on a site of Ga, neutral", "note": "The guest or a neighbour lies off its site at the reference, and that form feels its images.", "r2SCAN": 0.099, "HSE06": 0.103, "PBEsol": 0.108}], "agreement": {"margin": 0.01, "all methods": {"on_each_member's_sign": {"agree": 15, "disagree": 0, "too_close_to_tell": 4}, "on_each_pair's_order": {"agree": 160, "disagree": 0, "too_close_to_tell": 11}}, "PBEsol against r2SCAN": {"on_each_member's_sign": {"agree": 16, "disagree": 0, "too_close_to_tell": 3}, "on_each_pair's_order": {"agree": 160, "disagree": 0, "too_close_to_tell": 11}, "mean_difference": -0.00326, "mean_absolute_difference_as_percent_of_the_mean_size": 6.5, "mean_absolute_difference_in_changes_between_members_as_percent_of_their_mean_size": 5.9}, "HSE06 against r2SCAN": {"on_each_member's_sign": {"agree": 14, "disagree": 0, "too_close_to_tell": 4}, "on_each_pair's_order": {"agree": 146, "disagree": 0, "too_close_to_tell": 7}, "mean_difference": 0.000333, "mean_absolute_difference_as_percent_of_the_mean_size": 2.1, "mean_absolute_difference_in_changes_between_members_as_percent_of_their_mean_size": 2.0}}}]}